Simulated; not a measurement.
{"series": "Adsorption of the methylaluminium chlorides on AlN(10-10), with one NH₂ on each top Al and one H on each top N", "what_changes": "the number of Cl", "about": "These values are gathered from the members' own records, and the series may have further members that aren't given here. A pair of members is compared in the methods that have both. The methods disagree on it if two put it in opposite orders, each by more than any stated margin, and it's otherwise too close to tell if one is within that margin. Signs are counted likewise. A percentage is null where the mean size is within the margin. Agreement between methods doesn't show that they're right.", "quantities": [{"quantity": "adsorption energy, in eV", "methods_and_checks": ["Plane-wave PAW DFT, with one adsorbate in a periodic slab's cell. A learned potential proposed the poses, r²SCAN+rVV10 relaxed the best, and the other functionals took its lowest structure, which they relaxed again on metals and left as it was elsewhere, so another form may be lower in them. Each value is for the lowest structure found in which the adsorbate stays whole, counted from the clean slab and the free adsorbate, and is negative for binding. A member that reacted in every start, or in effect in its lowest structure, is missing. Reactions weren't searched for and no barrier was calculated, so a member with no remark on a lower product may be only metastable too. Members can also differ in their cell, as each one's coverage shows, and unlike surfaces in their slab's thickness and in how fully they're ended."], "members": [{"member": "AlMe3", "note": "1.1 per nm²; Al bonded to the surface's N at 2.04 Å; counted from the monomer, though its vapour can be largely dimers; its class is unchecked against measurements", "r²SCAN+rVV10": -1.46, "rev-vdW-DF2": -1.23, "RPBE-D3": -1.32, "HSE06-D3": -1.53, "ωB97M-V": -1.46}, {"member": "AlMe2Cl", "note": "1.1 per nm²; Al bonded to the surface's N at 1.97 Å, hydrogen-bonded; counted from the monomer, though its vapour can be largely dimers; its class is unchecked against measurements", "r²SCAN+rVV10": -1.83, "rev-vdW-DF2": -1.58, "RPBE-D3": -1.65, "HSE06-D3": -1.94, "ωB97M-V": -1.83}, {"member": "AlCl3", "note": "1.1 per nm²; Al bonded to the surface's N at 1.96 Å, hydrogen-bonded; counted from the monomer, though its vapour can be largely dimers; its class is unchecked against measurements", "r²SCAN+rVV10": -2.47, "rev-vdW-DF2": -2.17, "RPBE-D3": -2.19, "HSE06-D3": -2.68, "ωB97M-V": -2.5}], "agreement": {"margin": 0.05, "all methods": {"on_each_member's_sign": {"agree": 3, "disagree": 0}, "on_each_pair's_order": {"agree": 3, "disagree": 0}}, "rev-vdW-DF2 against r²SCAN+rVV10": {"on_each_member's_sign": {"agree": 3, "disagree": 0}, "on_each_pair's_order": {"agree": 3, "disagree": 0}, "mean_difference": 0.26, "mean_absolute_difference_as_percent_of_the_mean_size": 13.5, "mean_absolute_difference_in_changes_between_members_as_percent_of_their_mean_size": 6.9}, "RPBE-D3 against r²SCAN+rVV10": {"on_each_member's_sign": {"agree": 3, "disagree": 0}, "on_each_pair's_order": {"agree": 3, "disagree": 0}, "mean_difference": 0.2, "mean_absolute_difference_as_percent_of_the_mean_size": 10.4, "mean_absolute_difference_in_changes_between_members_as_percent_of_their_mean_size": 13.9}, "HSE06-D3 against r²SCAN+rVV10": {"on_each_member's_sign": {"agree": 3, "disagree": 0}, "on_each_pair's_order": {"agree": 3, "disagree": 0}, "mean_difference": -0.13, "mean_absolute_difference_as_percent_of_the_mean_size": 6.8, "mean_absolute_difference_in_changes_between_members_as_percent_of_their_mean_size": 13.9}, "ωB97M-V against r²SCAN+rVV10": {"on_each_member's_sign": {"agree": 3, "disagree": 0}, "on_each_pair's_order": {"agree": 3, "disagree": 0}, "mean_difference": -0.01, "mean_absolute_difference_as_percent_of_the_mean_size": 0.5, "mean_absolute_difference_in_changes_between_members_as_percent_of_their_mean_size": 3.0}}}]}